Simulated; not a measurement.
{"title": "Electromigration barriers: the Sc antisite with a vacancy in ScAl", "crystal": {"formula": "ScAl", "structure": "CsCl type", "space group": "Pm-3m (221)", "r²SCAN conventional cell's edges in Å, and its angles": [3.37, 3.37, 3.37, 90.0, 90.0, 90.0]}, "method": "Plane-wave PAW DFT in our DFT code, in a periodic cell of 108 sites, at the perfect crystal's lattice at 0 K, with no spin–orbit coupling or zero-point energy. The learned potential PET-MAD proposed the starting structures, and gives none of the values. Structures and vibrations are r²SCAN's, without spin, with 0.25 eV of Gaussian smearing and k-points about 0.22 Å⁻¹ apart. Energies are single points on an interpolated mesh that is three times as fine, extrapolated from 0.15 eV of smearing to none, each with a search for lower electronic and magnetic states at 0.31 Å⁻¹. PBEsol and RPBE take those structures, scaled to their own volumes of the crystal. The smooth cutoff's middle is 360 eV in r²SCAN and 360 eV in the others. Each energy is corrected to zero pressure, by r²SCAN's stress and bulk modulus. The vibrations of form 2 and the saddle of hop 3 were run separately, in 16 minutes on an H100, and aren't among its listed runs.", "lab_check": "This method missed its lab check. The main method differed from the measured values of 12 energies of vacancies' formation and migration by 12% on average; 5 elements' activation energies of self-diffusion by 3% on average; 5 elements' diffusion coefficients at high temperatures by a factor of 6.9 on average (all too low); 7 tracers' activation energies in compounds by 27% on average (5 too high); and 4 tracers' diffusion coefficients in compounds by a factor of 110 on average (all too low). Those are in Al, Co, Cu, Mo, MoSi2, Ni2Si, Ni3Al, NiAl, TiAl and W, and we found no firm value for Ru, Rh or Ir. Only the compounds' tracers were outside our limits. Compounds were taken as exactly stoichiometric, though a slight excess of one element can move their energies by more than these misses.", "our_tests": "In r²SCAN, in five or six crystals of high symmetry, cells of over twice the size moved 24 single defects' formation energies by 2% on average (0.13 eV at most), and 10 vacancies' barriers by 2% (0.08 eV). One of those cells' 9 searches for an interstitial missed its lowest form, by 0.2 eV. Denser k-points moved such energies by under 1% on average, and prefactors by up to threefold. A second search, on another potential, repeated 20 of 20 defects' barriers, and VASP's single points differed on 13 by under 1% on average (0.04 eV at most). A search can still miss a lower form or route. ", "about": "As this defect travels it carries 2 Al atoms the other way and 1 Sc atom with it. A migration barrier is the highest saddle of the lowest route found on which the defect advances without end, over the lowest form that has the same atoms, which needn't lie on that route. How much it carries depends on its number too, so the activation energy adds its formation energy, with atoms taken from or given to the bulk. That is an effective energy at 300 °C, with the chemical potentials that the bulk's single defects set at the exact composition. Rates are from classical harmonic transition-state theory, with the forms in equilibrium with each other, and are poor for barriers under about 0.15 eV. All methods use r²SCAN's vibrations of all the free atoms, in which any mode under 1.0 THz counts as that, but for a saddle's unstable one. Diffusion is that of a walk on the listed hops. A hop with no prefactor of its own takes that of r²SCAN's limiting one, and a form with no vibrations of its own takes the entropy of r²SCAN's lowest. The walk's count of parallel paths can be threefold off. The temperatures stand for a working chip, an accelerated test and the hottest step in making its wiring, at zero pressure. The current's force isn't calculated here. Lengths are in Å, volumes in Å³, charges in e and moments in μB. Bader charges are rough, and are left out where the program found their basins unstable.", "search": {"about": "The potential tried hops of near atoms of either element into an empty site, and of two in a chain where one alone fell back. The defect had to stay within about 5 Å across, with at most three further misplaced atoms or empty sites. It sought no saddle over 7 eV. r²SCAN screened the likely hops by single points, and refined the lowest routes by climbing-image elastic bands.", "on the potential": {"forms": 93, "elastic bands": 129}, "in r²SCAN": {"single points": 25, "relaxations": 7, "elastic bands": 5}}, "effective formation energy of its lowest form, eV": {"r²SCAN": 1.76, "PBEsol": 2.05, "RPBE": 1.51, "spread": "0.55 eV, or 31% of their mean size"}, "binding energy of form 1 against its parts far apart (Al vacancy and Sc on Al's site), in eV, positive if bound": {"r²SCAN": 0.0, "PBEsol": -0.02, "RPBE": -0.02}, "supercell": [[10.111, 10.111, 0.0], [10.111, 0.0, 10.111], [10.111, -10.111, 0.0]], "perfect crystal, in r²SCAN": {"Al": {"mean Bader charge": -1.28, "mean Bader volume": 25.7}, "Sc": {"mean Bader charge": 1.28, "mean Bader volume": 12.6}}, "forms, with energies over each method's lowest": [{"form": 1, "energy, eV": {"r²SCAN": 0.0, "PBEsol": 0.0, "RPBE": 0.0}, "in r²SCAN": {"parts": [{"part": "Al vacancy", "neighbours": {"Sc": "1 at 2.67, 3 at 2.76, 1 at 2.80, 3 at 2.86", "Al": "6 at 3.38"}, "neighbours in the perfect cell": {"Sc": "8 at 2.92", "Al": "6 at 3.37"}, "neighbours' mean Bader charges": {"Sc": 1.27, "Al": -1.5}}, {"part": "Sc on Al's site", "neighbours": {"Sc": "3 at 2.96, 3 at 3.01, 1 at 3.05, 1 at 3.12", "Al": "3 at 3.22, 3 at 3.29"}, "Bader charge": 1.07, "Bader volume": 13.6, "moment": -0.58}], "the parts' distances from each other, from an antisite's lattice site": [5.84], "structure": {"elements, in order": "Al52Sc55", "positions": [[3.2507, -0.0258, -0.0258], [3.392, -0.0068, 3.3874], [3.3927, 3.3874, -0.0067], [6.6845, -6.6846, -0.0446], [6.7233, -3.3966, -0.0177], [6.743, -3.3754, 3.3679], [6.7475, -0.0101, -0.0099], [6.73, -0.0041, 3.3811], [6.7236, -0.0068, 6.7187], [6.7298, 3.3814, -0.0043], [6.7123, 3.3989, 3.3993], [6.7236, 6.7188, -0.007], [10.1164, -6.8502, -0.0054], [10.1557, -6.6846, 3.4266], [10.109, -3.3635, 0.002], [10.129, -3.3964, 3.3878], [10.1011, -3.385, 6.7255], [10.1014, 0.0096, 0.0096], [10.1212, -0.01, 3.3633], [10.1374, -0.026, 6.8605], [10.121, 3.3638, -0.0101], [10.1153, 3.3812, 3.3811], [10.118, 3.3872, 6.7189], [10.1371, 6.8606, -0.0259], [10.118, 6.7187, 3.3874], [13.4846, -6.7007, 3.4104], [13.4783, -6.7556, 6.7439], [13.4884, -3.3775, -0.0014], [13.4783, -3.3675, 3.3553], [13.4963, -3.3854, 10.121], [13.4743, 0.0022, 0.0022], [13.5075, -0.0178, 3.3874], [13.4965, 0.0101, 6.7257], [13.5074, 3.388, -0.0181], [13.4867, 3.3681, 3.3681], [13.4933, 3.3772, 6.7289], [13.4927, 6.7293, 3.3775], [13.4736, 6.7485, 6.7484], [16.8119, -6.7009, 6.7372], [16.8118, -3.3735, 3.4106], [16.8667, -3.3673, 6.7436], [16.961, -0.0054, -0.0054], [16.7957, -0.0451, 3.4265], [16.8344, -0.0182, 6.7146], [16.8277, 3.3945, 3.3942], [16.854, 3.3682, 6.7354], [16.8447, 6.7294, 6.729], [20.2238, -3.3775, 6.7342], [20.2274, -0.0053, 3.2611], [20.2197, 0.0022, 6.7481], [20.2397, 3.3878, 6.7146], [23.5992, -0.0015, 6.7339], [11.84, -8.3885, 1.7225], [5.0577, -1.6712, 1.6683], [5.0431, 1.6771, 1.6772], [15.1695, -8.4149, 5.0524], [15.1699, -5.0586, 1.6964], [8.4368, -5.0756, 1.6744], [8.4197, -1.7, 1.6915], [8.4428, -1.6711, 5.0531], [8.4098, 1.7014, 1.7011], [8.4343, 1.6769, 5.0681], [18.4997, -8.3888, 8.3821], [8.4339, 5.0682, 1.6771], [18.5262, -5.0585, 5.0525], [18.4996, -1.729, 1.7225], [11.7867, -5.0669, 1.6687], [11.8899, -4.9618, 5.1493], [11.7949, -1.6841, 1.6881], [11.8298, -1.7184, 5.0867], [11.9421, -1.8308, 8.2802], [11.811, 1.6917, 1.6914], [11.7824, 1.6683, 5.053], [11.8293, 1.7252, 8.3932], [11.7824, 5.0532, 1.6683], [11.8124, 5.0563, 5.0565], [21.8997, -5.0614, 8.4338], [11.8289, 8.3932, 1.7251], [21.8991, -1.6772, 5.0502], [15.0958, -4.9848, 5.1264], [15.0731, -4.9618, 8.332], [15.1778, -1.6757, 1.6687], [15.0726, -1.779, 5.1492], [15.1352, -1.7186, 8.3926], [15.1867, 1.6745, 1.6743], [15.1678, 1.6939, 5.0543], [15.1691, 1.6683, 8.4397], [15.1674, 5.0547, 1.6941], [15.1599, 5.0624, 5.0621], [15.1657, 5.0566, 8.4095], [15.1656, 8.4099, 5.0563], [25.2831, -1.6772, 8.4338], [18.5533, -5.0669, 8.4355], [18.5536, -1.6757, 5.0445], [18.5338, -1.6841, 8.4273], [18.4929, 1.7291, 1.7292], [18.5475, 1.6744, 5.0355], [18.5304, 1.6916, 8.4112], [18.528, 5.0547, 5.0545], [18.5538, 5.0535, 8.4396], [18.4971, 8.3933, 8.3932], [21.9068, -1.6847, 8.4265], [21.8975, 1.6688, 5.0445], [21.9058, 1.6883, 8.4272], [21.9405, 5.0871, 8.3923], [25.2888, 1.6688, 8.4354], [0.0315, -0.0312, -0.0314]]}}}, {"form": 2, "energy, eV": {"r²SCAN": 0.07, "PBEsol": 0.06, "RPBE": 0.06}, "in r²SCAN": {"parts": ["Al vacancy", {"part": "Sc on Al's site", "moment": -0.59}], "the parts' distances from each other, from an antisite's lattice site": [4.77], "its vibrations' entropy over form 1's, with thermal expansion, in k": 0.4, "its share of these defects at 300 °C": 0.36}}, {"form": 3, "energy, eV": {"r²SCAN": 0.43, "PBEsol": 0.41, "RPBE": 0.35}, "in r²SCAN": {"parts": ["Sc vacancy", "Sc on Al's site", "Sc on Al's site"], "the parts' distances from each other, from an antisite's lattice site": [2.92, 2.92, 4.77]}}, {"form": 4, "energy, eV": {"r²SCAN": 0.9, "PBEsol": 0.89, "RPBE": 0.82}, "in r²SCAN": {"parts": ["Sc vacancy", {"part": "Sc on Al's site", "moment": 0.12}, {"part": "Sc on Al's site", "moment": -0.6}], "the parts' distances from each other, from an antisite's lattice site": [2.92, 5.59, 4.77]}}, {"form": 5, "energy, eV": {"r²SCAN": 1.21, "PBEsol": 1.24, "RPBE": 0.97}, "in r²SCAN": {"parts": ["Sc vacancy", "Al on Sc's site", "Sc on Al's site", "Sc on Al's site", "Sc on Al's site"], "the parts' distances from each other, from an antisite's lattice site": [3.37, 5.59, 2.92, 2.92, 2.92, 2.92, 2.92, 4.77, 4.77, 4.77], "other atoms far off any site, with that distance": [["Al", 0.72]]}}, {"form": 6, "energy, eV": {"r²SCAN": 1.3, "PBEsol": 1.28, "RPBE": 1.09}, "in r²SCAN": {"parts": ["Sc vacancy", "Al on Sc's site", "Sc on Al's site", "Sc on Al's site", "Sc on Al's site"], "the parts' distances from each other, from an antisite's lattice site": [3.37, 2.92, 2.92, 2.92, 5.59, 2.92, 2.92, 4.77, 4.77, 4.77], "other atoms far off any site, with that distance": [["Al", 0.87], ["Sc", 0.61]]}}, {"form": 7, "energy, eV": {"r²SCAN": 1.6, "PBEsol": 1.59, "RPBE": 1.44}, "in r²SCAN": {"parts": ["Al vacancy", "Al on Sc's site", {"part": "Sc on Al's site", "moment": 0.37}, {"part": "Sc on Al's site", "moment": 0.48}], "the parts' distances from each other, from an antisite's lattice site": [2.92, 4.77, 4.77, 2.92, 5.59, 4.77]}}], "hops, with energies likewise": [{"hop": 1, "from form": 2, "to form": 3, "moves": ["Sc goes 2.28 Å along about ⟨1-11⟩, from Sc's site to Al's site"], "saddle, eV": {"r²SCAN": 0.85, "PBEsol": 0.78, "RPBE": 0.73}}, {"hop": 2, "from form": 4, "to form": 2, "moves": ["Sc goes 2.46 Å along about ⟨111⟩, from Al's site to Sc's site"], "saddle, eV": {"r²SCAN": 1.14, "PBEsol": 1.06, "RPBE": 1.02}}, {"hop": 3, "from form": 7, "to form": 4, "moves": ["Al goes 2.2 Å along about ⟨-111⟩, from Sc's site to Al's site"], "saddle, eV": {"r²SCAN": 1.64, "PBEsol": 1.63, "RPBE": 1.44}, "r²SCAN Vineyard prefactor from form 1, THz": 12.0}, {"hop": 4, "from form": 6, "to form": 7, "moves": ["Sc goes 2.06 Å along about ⟨111⟩, from Al's site to Sc's site"], "saddle, eV": {"r²SCAN": 1.78, "PBEsol": 1.69, "RPBE": 1.53}, "r²SCAN Vineyard prefactor from form 1, THz": 63.0}, {"hop": 5, "from form": 3, "to form": 5, "moves": ["Sc goes 2.65 Å, from Sc's site to Al's site", "Al goes 2.63 Å along about ⟨221⟩, from Al's site to Sc's site"], "saddle, eV": {"r²SCAN": 1.8, "PBEsol": 1.75, "RPBE": 1.52}, "r²SCAN Vineyard prefactor from form 1, THz": 14.0}], "directions": {"in any direction": {"the hops in one period of r²SCAN's route, each in some orientation and sense": [4, 3, 2, 1, 1, 2, 3, 4, 4, 3, 2, 1, 1, 2, 3, 4], "limiting hop": {"r²SCAN": 4, "PBEsol": 4, "RPBE": 5}, "migration barrier, eV": {"r²SCAN": 1.78, "PBEsol": 1.69, "RPBE": 1.52, "spread": "0.26 eV, or 16% of their mean size"}, "form 1 isn't on this route, whose barrier from its own lowest form is, in eV": {"r²SCAN": 1.72, "PBEsol": 1.64, "RPBE": 1.47}, "activation energy, with its formation, eV": {"r²SCAN": 3.54, "PBEsol": 3.75, "RPBE": 3.03, "spread": "0.72 eV, or 21% of their mean size"}, "r²SCAN migration volume": 4.8, "rates": {"r²SCAN unstable mode, i THz": 2.3, "r²SCAN Vineyard prefactor from form 1, in the fixed cell, THz": 63.0, "modes too soft to be harmonic, which count as 1.0 THz, with a slightly unstable one negative": [0.7], "prefactor with thermal expansion, as used, THz": 200.0, "prefactor in a method with another limiting hop or lowest form, from r²SCAN's vibrations of those, with thermal expansion, as used, THz": {"RPBE": 93.0}, "log10 of the passages over one such saddle each way, per second, over the number of defects in the lowest form": {"100 °C": {"r²SCAN": -9.8, "PBEsol": -8.6, "RPBE": -6.6, "spread": 3.2}, "300 °C": {"r²SCAN": -1.4, "PBEsol": -0.6, "RPBE": 0.6, "spread": 2.0}, "400 °C": {"r²SCAN": 0.9, "PBEsol": 1.6, "RPBE": 2.6, "spread": 1.7}}}, "log10 of the defect's own diffusion coefficient at 300 °C, in cm²/s": {"r²SCAN": -17.1, "PBEsol": -16.5, "RPBE": -14.8}, "limiting saddle, in r²SCAN": {"moving atoms": [{"element": "Sc", "off the straight line": 0.09, "neighbours": {"Al": "1 at 2.75, 2 at 2.79, 1 at 2.85, 1 at 3.17", "Sc": "1 at 3.00, 1 at 3.03, 1 at 3.20, 1 at 3.26"}, "Bader charge": 1.17, "Bader volume": 14.0}], "structure": {"elements, in order": "Al52Sc55", "positions": [[3.1331, -0.2116, -0.1886], [3.4005, -0.0142, 3.4026], [3.3997, 3.4223, -0.0269], [6.7295, -6.7201, -0.0237], [6.717, -3.4004, 0.0072], [6.7743, -3.2844, 3.381], [6.8149, 0.0515, -0.0413], [6.7732, -0.0797, 3.4202], [6.7763, -0.0452, 6.7631], [6.7455, 3.3864, -0.0785], [6.6873, 3.3664, 3.4217], [6.7293, 6.6863, -0.0356], [10.1062, -6.797, 0.0382], [10.1547, -6.739, 3.3965], [10.0903, -3.4223, 0.0594], [10.0753, -3.3717, 3.3263], [8.273, -1.7674, 8.4307], [10.0694, 0.0625, 0.033], [10.0506, 0.0354, 3.33], [10.1111, 0.0549, 6.8065], [10.0486, 3.34, 0.0541], [10.088, 3.3353, 3.4059], [10.1235, 3.4009, 6.6548], [10.1913, 6.7395, 0.0846], [10.0697, 6.701, 3.3859], [13.4627, -6.7272, 3.4479], [13.4861, -6.7644, 6.6691], [13.4908, -3.4007, 0.0062], [13.5161, -3.3695, 3.3264], [13.4502, -3.3152, 6.8605], [13.4799, 0.002, -0.005], [13.5486, 0.0083, 3.3053], [13.2077, -0.2818, 7.0119], [13.5303, 3.4195, 0.0062], [13.5937, 3.3171, 3.4055], [13.4984, 3.4288, 6.723], [13.5253, 6.7848, 3.3136], [13.4637, 6.7528, 6.7568], [16.8261, -6.7301, 6.7108], [16.8116, -3.363, 3.4045], [16.9135, -3.3668, 6.7088], [16.9691, -0.0311, -0.082], [16.8099, 0.0105, 3.39], [16.943, 0.0016, 6.7619], [16.7792, 3.3205, 3.4356], [16.8559, 3.3626, 6.7512], [16.865, 6.7894, 6.7904], [20.2018, -3.4035, 6.6904], [20.2001, 0.0202, 3.2821], [20.202, 0.0098, 6.7448], [20.2213, 3.3441, 6.6821], [23.578, -0.0241, 6.7564], [11.8829, -8.4515, 1.6468], [5.0425, -1.6039, 1.6045], [5.0308, 1.6552, 1.65], [15.1833, -8.4649, 5.059], [15.1841, -5.0934, 1.6977], [8.3822, -5.109, 1.7305], [8.4115, -1.678, 1.6677], [8.5647, -1.7462, 5.2371], [8.3477, 1.7168, 1.7262], [8.4071, 1.6598, 5.0731], [18.5322, -8.4151, 8.3869], [8.382, 5.0376, 1.6942], [18.5113, -5.0754, 5.033], [18.4779, -1.7386, 1.6425], [11.8123, -5.0811, 1.7094], [11.7376, -4.9059, 5.1552], [11.7922, -1.6705, 1.6623], [11.7941, -1.6497, 4.9027], [13.2155, -3.1763, 9.9066], [11.8176, 1.7101, 1.6963], [11.8532, 1.6449, 5.0502], [11.7943, 1.8014, 8.3867], [11.8105, 4.9894, 1.7489], [11.8406, 5.0637, 5.0076], [21.8716, -5.0462, 8.424], [11.7686, 8.4161, 1.8204], [21.8821, -1.6906, 5.0527], [15.128, -5.0112, 5.0793], [15.1652, -5.0458, 8.389], [15.2031, -1.6853, 1.6535], [15.131, -1.6608, 5.1079], [15.3056, -1.6659, 8.4205], [15.2171, 1.671, 1.6273], [15.0968, 1.5786, 5.1915], [15.0934, 1.6128, 8.4264], [15.1742, 5.088, 1.6995], [15.2069, 5.104, 5.0566], [15.1761, 5.0569, 8.3949], [15.1667, 8.4161, 5.0815], [25.3128, -1.6791, 8.4519], [18.5489, -5.0817, 8.4231], [18.55, -1.6656, 5.0161], [18.5834, -1.7221, 8.4436], [18.5197, 1.6722, 1.6712], [18.5314, 1.6883, 5.0199], [18.5597, 1.7361, 8.4075], [18.5659, 5.0965, 5.0941], [18.6503, 5.1934, 8.3681], [21.0615, 7.7039, 7.6845], [21.8763, -1.6978, 8.4466], [21.9015, 1.6482, 5.0444], [21.916, 1.6873, 8.4404], [21.8759, 4.8781, 8.4281], [25.2847, 1.6809, 8.4125], [0.1185, -0.2235, -0.1952]]}}}}, "for reference, copper's vacancy, calculated alike": {"migration barrier, eV": {"r²SCAN": 0.81, "PBEsol": 0.82, "RPBE": 0.69}, "activation energy, with its formation, eV": {"r²SCAN": 1.96, "PBEsol": 2.07, "RPBE": 1.68}}, "doubts": ["Some of these results are doubtful; see the notes after them."], "notes_on_the_results": {"doubts": ["The search found other magnetic states, lower by up to 0.04 eV in r²SCAN. Their energies are used, but their structures weren't relaxed again. r²SCAN tends to overstate metals' magnetism."]}, "run_times": ["r²SCAN relaxation of the crystal, and its stresses in each functional, in our DFT code (2 atoms): 22 s on 16 vCPUs (AMD EPYC).", "r²SCAN relaxation in our DFT code (108 atoms): 13 s on 16 vCPUs (AMD EPYC).", "r²SCAN single point, with a search for lower electronic states, in our DFT code (108 atoms): 353 s on 16 vCPUs (AMD EPYC).", "PBEsol single point, with a search for lower electronic states, in our DFT code (108 atoms): 149 s on 16 vCPUs (AMD EPYC).", "RPBE single point, with a search for lower electronic states, in our DFT code (108 atoms): 196 s on 16 vCPUs (AMD EPYC).", "r²SCAN vibrations in our DFT code, 5 runs (107 to 108 atoms): 9 to 568 s each on one H200.", "search for forms and paths on a learned potential (107 atoms): 1,309 s on 16 vCPUs (AMD EPYC).", "r²SCAN single points on proposed structures in our DFT code, 5 runs (107 atoms): 39 to 226 s each on 16 vCPUs (AMD EPYC).", "r²SCAN relaxation in our DFT code, 7 runs (107 atoms): 7 to 10 s each on one H200.", "r²SCAN climbing-image elastic band in our DFT code, 5 runs (107 atoms): 15 to 22 s each on one H200.", "r²SCAN single point, with a search for lower electronic states, in our DFT code, 12 runs (107 atoms): 18 to 34 s each on one H200.", "PBEsol single point, with a search for lower electronic states, in our DFT code, 12 runs (107 atoms): 12 to 18 s each on one H200.", "RPBE single point, with a search for lower electronic states, in our DFT code, 12 runs (107 atoms): 13 to 22 s each on one H200."]}